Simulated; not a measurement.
{"formula": "Th2Au3Zn", "space_group": "Imm2", "property": "Bader charges", "method": {"name": "r²SCAN, with Bader's analysis of the density", "program": "our DFT code", "known_error": "In our tests on over 100 crystals, our DFT code's and VASP's mean charges of an element differed by 0.01 e in the median, and by about 0.3 e at most, in perchlorates, where our DFT code's match a calculation with all the electrons."}, "notes": ["Sites are numbered by element in the order of the structure's list, and are given only where an element's atoms differ by 0.05 e or more.", "A Bader charge is not an oxidation state: in a salt it's usually smaller, and in an alloy it also counts how the atoms share the space.", "Our own script averages the atoms' charges, and gives any maximum of the density on a bond between two like atoms of a non-metal or metalloid to those atoms.", "Electrons between the atoms, as in an electride, count as an atom's unless the density has a maximum there.", "The values leave out spin–orbit coupling."], "values": {"mean_charges_e": {"Th": 1.77, "Au": -1.14, "Zn": -0.1}, "charges_of_unlike_sites_e": {"Au1": -1.24, "Au2": -1.09, "Au3": -1.1}, "mean_basin_volumes_Å3": {"Th": 22.1, "Au": 24.5, "Zn": 16.2}}, "structure": {"cell": {"a": 4.693, "b": 6.976, "c": 8.178}, "sites": [["Th", "4d", 0, 0.255, 0], ["Au", "2a", 0, 0, 0.317], ["Au", "2a", 0, 0, 0.6627], ["Au", "2b", 0, 0.5, 0.3514], ["Zn", "2b", 0, 0.5, 0.6699]], "relaxed_in": "r²SCAN", "starting_structure": "a guess, made by putting other elements into another crystal's structure, and relaxing or resizing it with learned potentials"}, "ground_state": {"method": "r²SCAN", "program": "our DFT code", "energy_above_hull_meV_per_atom": 0, "magnetic_order": "none"}, "notes_on_the_results": {"notes": ["The remaining notes are on the crystal's structure and ground state.", "The crystal's relaxation began in space group Cm with 6 atoms in the primitive cell, and ended within 0.03 Å of the higher symmetry of space group Imm2."]}, "run_times": {"this_property": ["Our DFT code, r²SCAN single point with Bader charges (6 atoms, 648 k-points): 47 s on 4 vCPUs (Intel Xeon)."]}}